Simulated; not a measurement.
{"series": "Ordered monolayers: R = 1H,1H,2H,2H-perfluorohexyl; bare Cu(111); 2.60 molecules per nm²", "what_changes": "the head", "about": "These values are gathered from the members' own records, and the series may have further members that aren't given here. A pair of members is compared in the methods that have both. The methods disagree on it if two put it in opposite orders, each by more than any stated margin, and it's otherwise too close to tell if one is within that margin. Signs are counted likewise. A percentage is null where the mean size is within the margin. Agreement between methods doesn't show that they're right.", "quantities": [{"quantity": "the energy of the equation, per molecule, in eV", "methods_and_checks": ["Plane-wave PAW DFT in VASP 6.6.1, at 0 K with no vibrations. rev-vdW-DF2 relaxed the structures, and r²SCAN+rVV10, optB88-vdW and BEEF-vdW are single points on those. These calculations missed our marks against measured monolayers, as their changes of work function are off by 69 to 87%, mostly too negative, and their energies are unchecked. A second, harder search of 55 random layers found a packing over 0.1 eV lower for 3 of them, by up to 0.3 eV (16%). It moved their changes of work function, which depend strongly on the packing, by about 0.14 eV (12%) on average, and by up to 1.6 eV."], "members": [{"member": "R–COOH → RCOO* + ½ H₂", "rev-vdW-DF2": -0.88, "r²SCAN+rVV10": -1.18, "optB88-vdW": -1.19, "BEEF-vdW": -0.73}, {"member": "R–PO(OH)₂ → RPO₃H* + ½ H₂", "rev-vdW-DF2": -1.34, "r²SCAN+rVV10": -1.72, "optB88-vdW": -1.68, "BEEF-vdW": -1.06}, {"member": "R–SH → RS* + ½ H₂", "rev-vdW-DF2": -1.43, "r²SCAN+rVV10": -1.72, "optB88-vdW": -1.65, "BEEF-vdW": -1.15}], "agreement": {"margin": 0.1, "all methods": {"on_each_member's_sign": {"agree": 3, "disagree": 0}, "on_each_pair's_order": {"agree": 2, "disagree": 0, "too_close_to_tell": 1}}, "r²SCAN+rVV10 against rev-vdW-DF2": {"on_each_member's_sign": {"agree": 3, "disagree": 0}, "on_each_pair's_order": {"agree": 2, "disagree": 0, "too_close_to_tell": 1}, "mean_difference": -0.323, "mean_absolute_difference_as_percent_of_the_mean_size": 26.6, "mean_absolute_difference_in_changes_between_members_as_percent_of_their_mean_size": 16.4}, "optB88-vdW against rev-vdW-DF2": {"on_each_member's_sign": {"agree": 3, "disagree": 0}, "on_each_pair's_order": {"agree": 2, "disagree": 0, "too_close_to_tell": 1}, "mean_difference": -0.29, "mean_absolute_difference_as_percent_of_the_mean_size": 23.8, "mean_absolute_difference_in_changes_between_members_as_percent_of_their_mean_size": 21.8}, "BEEF-vdW against rev-vdW-DF2": {"on_each_member's_sign": {"agree": 3, "disagree": 0}, "on_each_pair's_order": {"agree": 2, "disagree": 0, "too_close_to_tell": 1}, "mean_difference": 0.237, "mean_absolute_difference_as_percent_of_the_mean_size": 19.5, "mean_absolute_difference_in_changes_between_members_as_percent_of_their_mean_size": 23.6}}}, {"quantity": "the change of work function, in eV", "methods_and_checks": ["Plane-wave PAW DFT in VASP 6.6.1, at 0 K with no vibrations. rev-vdW-DF2 relaxed the structures, and r²SCAN+rVV10, optB88-vdW and BEEF-vdW are single points on those. These calculations missed our marks against measured monolayers, as their changes of work function are off by 69 to 87%, mostly too negative, and their energies are unchecked. A second, harder search of 55 random layers found a packing over 0.1 eV lower for 3 of them, by up to 0.3 eV (16%). It moved their changes of work function, which depend strongly on the packing, by about 0.14 eV (12%) on average, and by up to 1.6 eV."], "members": [{"member": "R–COOH → RCOO* + ½ H₂", "rev-vdW-DF2": -0.23, "r²SCAN+rVV10": -0.28, "optB88-vdW": -0.17, "BEEF-vdW": -0.08}, {"member": "R–PO(OH)₂ → RPO₃H* + ½ H₂", "rev-vdW-DF2": -0.72, "r²SCAN+rVV10": -0.78, "optB88-vdW": -0.68, "BEEF-vdW": -0.58}, {"member": "R–SH → RS* + ½ H₂", "rev-vdW-DF2": 0.23, "r²SCAN+rVV10": 0.22, "optB88-vdW": 0.24, "BEEF-vdW": 0.38}], "agreement": {"margin": 0.3, "all methods": {"on_each_member's_sign": {"agree": 1, "disagree": 0, "too_close_to_tell": 2}, "on_each_pair's_order": {"agree": 3, "disagree": 0}}, "r²SCAN+rVV10 against rev-vdW-DF2": {"on_each_member's_sign": {"agree": 1, "disagree": 0, "too_close_to_tell": 2}, "on_each_pair's_order": {"agree": 3, "disagree": 0}, "mean_difference": -0.04, "mean_absolute_difference_as_percent_of_the_mean_size": 10.2, "mean_absolute_difference_in_changes_between_members_as_percent_of_their_mean_size": 5.3}, "optB88-vdW against rev-vdW-DF2": {"on_each_member's_sign": {"agree": 1, "disagree": 0, "too_close_to_tell": 2}, "on_each_pair's_order": {"agree": 3, "disagree": 0}, "mean_difference": 0.0367, "mean_absolute_difference_as_percent_of_the_mean_size": 9.3, "mean_absolute_difference_in_changes_between_members_as_percent_of_their_mean_size": 5.3}, "BEEF-vdW against rev-vdW-DF2": {"on_each_member's_sign": {"agree": 1, "disagree": 0, "too_close_to_tell": 2}, "on_each_pair's_order": {"agree": 3, "disagree": 0}, "mean_difference": 0.147, "mean_absolute_difference_as_percent_of_the_mean_size": 37.3, "mean_absolute_difference_in_changes_between_members_as_percent_of_their_mean_size": 1.1}}}]}